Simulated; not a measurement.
{"film": "amorphous In–Ga–Zn oxide (In:Ga:Zn = 2:1:3)", "defect": "one added F", "series": "Added F atoms in amorphous In–Ga–Zn oxide (In:Ga:Zn = 2:1:3), from site to site", "method": "Plane-wave PAW DFT in our DFT code, at the one k-point (¼, ¼, ¼) and at the film's own fixed lattice. r²SCAN found the structures, with the middle of a smooth cutoff at 330 eV in the searches and then at 540 eV. HSE06, DD-PBE0 and HISS are single points at those structures, at 510 eV. DD-PBE0 has 1/ε∞ = 0.26 of exact exchange, by the film's calculated ε∞, and HISS is a double range-separated hybrid. An even number of electrons was relaxed without spin, and then tested for a lower magnetic state in r²SCAN, but not in the hybrids. \"HSE06, relaxed\" is no single point, but has each structure converged again in HSE06. At each charge DFT relaxed starting structures about the site. Where a first round of those gave a form of the wanted sort, with an even number of electrons, a learned potential proposed more. The lowest form of that sort was taken, which needn't be the lowest in the cell. Where hops were searched, it then settled, step by step, into any lower minimum that it reaches with its charge kept, either over less than 0.2 eV or, if that minimum is no hop away, by a way no higher than its lowest hop. The film wasn't annealed about it. Only the ion F⁻ was searched, between the film's atoms or in the place of an O that it pushes out. The first starts lay within about 3.5 Å of the chosen O, and were followed wherever they relaxed to. A hop moves the defect by over 1.5 Å, or changes which anions are bonded to each other. It keeps its charge all the way, and in r²SCAN has a barrier back of at least 0.15 eV. Ways on which the charge leaves for a band weren't aimed at, and don't count. A move of under 2.5 Å counts only if the ion both loses a metal and gains one. Changing places with an O was hardly searched. A hop may only cross the void that it's in, and leaving that can take several times as much, so the lowest doesn't show how mobile it is. A hop's barrier is r²SCAN's highest saddle over the start, with no zero-point energy or correction for images. Where it has several, those within 0.1 eV of that one were tested too, and some lower ones, as where its prefactor is large. Its rate adds the waiting time over any of them that lengthens the wait by a quarter or more in some method. An untested one may still be the slowest. A rate is along that one way, and counts no time in any minimum but the start. A hop's end may fall further. A single hop may be undone, so these aren't the activation energies of diffusion. Climbing-image nudged elastic bands (NEBs) ran towards the likeliest neighbouring minima. A saddle was sought at each hump, and any that converged was relaxed down both sides, until saddles, or NEBs with no hump, joined the two ends, or a few rounds had run. The lowest hops found are given, with each sort of end in turn. Rates are from harmonic transition-state theory with quantum modes and no thermal expansion, times Skodje and Truhlar's tunnelling factor for a parabolic barrier. A prefactor is one saddle's rate divided by exp(−barrier/kT), so it includes the zero-point energy, which the barrier leaves out. Every method's rate has r²SCAN's prefactor, in which any other mode within 15 cm⁻¹ of zero counts as 15. The modes are the whole cell's, at the lower cutoff. Structures and charges are r²SCAN's. A way that was still unjoined after a few rounds of NEBs was dropped, unless those put it under every joined hop, in which case more were run. In, Ga and Zn count as bonded to O, F or N within 2.65, 2.35 and 2.5 Å, and to Cl within 0.35 more. Two anions are bonded within 2.1 Å, or 2.3 with Cl. A metal's count of O leaves out an added O₂. Its bond to O is broken or made if it passes that length by 0.15 Å on both sides.", "film's_making": "The film is modelled by 7 cubic, periodic and stoichiometric cells of 162 atoms, with no surface and no hydrogen of their own. A learned potential cooled each from a melt, at 10 K/ps from 1,900 to 700 K, at no pressure. 3 more of this film's cells were dropped for beginning to crystallise. r²SCAN relaxed the cells to zero pressure, though a cube keeps a shear stress of about 1 GPa, and aged them: it put a vacancy (neutral, and +2) or a proton at each O, or a hydride beside each metal atom, relaxed, undid that and relaxed again, and kept any form that was over 0.04 eV lower with no O–O or metal–metal bond. A wider search can still find lower ones. A sputtered or ALD film isn't made so, and its structure may differ.", "known_errors": "At 14 sites of seven such defects in two compositions, r²SCAN's search was repeated with about twice the starts and paths. Two, of F and Cl in an O's place, found lower starts and hadn't ended. Of the others' 14 lowest barriers, eight stayed within 0.05 eV, and six fell, by 3 to 23%, so a lower hop is often missed. Converged again in cells four times as large, in r²SCAN at the lower cutoff, 13 barriers moved by 0.06 eV (root mean square; 4% of their mean), and one of them by about 20%. Another, which moves 26 atoms, didn't converge there. At the same structures, 94 r²SCAN barriers, none of them O₂'s, differed in VASP by 0.05 eV (root mean square; 4% of their mean), and the oxide ion's by 9%. Against the RPA at the same structures, 131 barriers of F, Cl, N₂ and the oxide ion differed by 8% in r²SCAN, 4% in HSE06, 5% in DD-PBE0 and 14% in HISS (root mean squares, over their mean of 1.3 eV). These defects' prefactors weren't tested, and nor was the harmonic approximation.", "lab_check": "We know of no measured barrier or rate that is surely this defect's, so these values are unchecked.", "cell": {"atoms": "In24 Ga12 Zn36 O90", "side_Å": 12.71, "film's_density_g/cm³": 6.06}, "site": "cell 5, site 88, an O that was chosen at random, apart from its cell's others", "charges": [{"charge": "−1", "start": {"it_is": "a fluoride ion", "its_anions": [{"atom": "F", "its_metals_(and_how_many_O_each_has)": "Zn at 2.13 Å (4 O), In at 2.36 Å (5 O), In at 2.45 Å (5 O)", "Bader_charge_e": -0.82}]}, "search": "21 relaxations at neighbouring places, 22 NEBs and 28 saddles, some of which may be the same", "hops": [{"hop": "F moves to another place", "its_move_Å": 4.29, "its_metals": {"kept": "none", "lost": "In2Zn", "gained": "Zn3"}, "saddles_on_the_way": 1, "film's_change": {"furthest_move": "F by 4.29 Å", "move_over_0.5_Å": "1 F and 2 O", "bonds_broken": "2 Zn–O", "bonds_made": "1 In–O and 1 Zn–O"}, "saddle": {"its_unstable_mode_moves_most": "F", "its_anions": [{"atom": "F", "its_metals_(and_how_many_O_each_has)": "Zn at 1.97 Å (3 O), In at 2.42 Å (5 O)", "Bader_charge_e": -0.8}], "atoms_within_3.5_Å_of_the_moving_F_xyz": "F 0.00 0.00 0.00; Zn 0.26 -1.53 -1.20; In -0.02 -1.65 1.77; O 1.91 -0.69 1.54; O -0.72 2.47 0.37; O -0.88 -2.47 0.03; Zn 2.75 -0.03 -0.11; O -0.21 -0.53 -2.77; Ga -2.35 1.61 0.29; O -3.03 0.11 -0.59; Zn -2.12 0.00 -2.46; Zn -2.70 -1.88 -0.28; Zn 1.63 0.32 -2.88; O -0.30 -0.16 3.35; In -0.04 3.01 -1.59", "imaginary_wavenumber_cm⁻¹": 96}, "end": {"it_is": "a fluoride ion", "its_anions": [{"atom": "F", "its_metals_(and_how_many_O_each_has)": "Zn at 1.99 Å (3 O), Zn at 1.99 Å (4 O), Zn at 2.20 Å (4 O)", "Bader_charge_e": -0.79}]}, "end_over_the_start_eV": {"r²SCAN": 0.22, "HSE06": 0.24, "DD-PBE0": 0.24, "HISS": 0.22, "HSE06, relaxed": 0.24}, "barrier_eV": {"r²SCAN": 0.88, "HSE06": 0.89, "DD-PBE0": 0.9, "HISS": 0.94, "HSE06, relaxed": 0.89}, "barrier's_range_across_methods": {"eV": 0.07, "percent_of_their_mean": 7}, "zero-point_change_eV": -0.02, "rates": {"100 °C": {"prefactor_THz": 13.0, "log10_of_the_rate_per_second": {"r²SCAN": 1.3, "HSE06": 1.1, "DD-PBE0": 1.0, "HISS": 0.4, "HSE06, relaxed": 1.0}, "range_in_decades": 0.9}, "250 °C": {"prefactor_THz": 13.0, "log10_of_the_rate_per_second": {"r²SCAN": 4.7, "HSE06": 4.5, "DD-PBE0": 4.5, "HISS": 4.0, "HSE06, relaxed": 4.5}, "range_in_decades": 0.6}, "400 °C": {"prefactor_THz": 13.0, "log10_of_the_rate_per_second": {"r²SCAN": 6.5, "HSE06": 6.4, "DD-PBE0": 6.4, "HISS": 6.1, "HSE06, relaxed": 6.4}, "range_in_decades": 0.5}}}, {"hop": "F moves to another place", "its_move_Å": 2.9, "its_metals": {"kept": "none", "lost": "In2Zn", "gained": "GaZn"}, "saddles_on_the_way": 3, "film's_change": {"furthest_move": "F by 2.90 Å", "move_over_0.5_Å": "1 F, 1 O and 1 In", "bonds_broken": "1 In–O and 1 Zn–O", "bonds_made": "1 In–O"}, "saddle": {"its_unstable_mode_moves_most": "In", "its_anions": [{"atom": "F", "its_metals_(and_how_many_O_each_has)": "Zn at 2.00 Å (3 O), In at 2.36 Å (4 O), Zn at 2.49 Å (4 O)", "Bader_charge_e": -0.8}], "moving_O's_metals": "Ga at 1.85 Å (4 O), In at 2.03 Å (5 O), Zn at 2.21 Å (4 O)", "atoms_within_3.5_Å_of_the_moving_O_xyz": "O 0.00 0.00 0.00; Ga -0.56 0.48 -1.70; In -0.47 -0.23 1.96; Zn 1.47 1.65 0.02; O 1.20 1.12 -1.90; F -2.66 -0.37 -0.39; O 1.44 -1.33 1.91; In 1.43 -2.36 0.01; O 0.30 1.68 2.49; O -1.36 -0.89 -2.66; O 0.17 3.21 0.19; O -1.65 1.99 -2.15; O -2.37 0.89 2.36; O 0.90 -2.78 -1.90; Zn -3.20 1.27 0.62", "imaginary_wavenumber_cm⁻¹": 79}, "end": {"it_is": "a fluoride ion", "its_anions": [{"atom": "F", "its_metals_(and_how_many_O_each_has)": "Zn at 1.95 Å (4 O), Ga at 1.97 Å (4 O)", "Bader_charge_e": -0.81}]}, "end_over_the_start_eV": {"r²SCAN": 0.87, "HSE06": 0.82, "DD-PBE0": 0.82, "HISS": 0.8, "HSE06, relaxed": 0.82}, "barrier_eV": {"r²SCAN": 1.08, "HSE06": 1.03, "DD-PBE0": 1.04, "HISS": 0.99, "HSE06, relaxed": 1.03}, "barrier's_range_across_methods": {"eV": 0.09, "percent_of_their_mean": 8}, "zero-point_change_eV": 0.01, "rates": {"100 °C": {"prefactor_THz": 4.1, "log10_of_the_rate_per_second": {"r²SCAN": -2.0, "HSE06": -1.4, "DD-PBE0": -1.4, "HISS": -0.8, "HSE06, relaxed": -1.4}, "range_in_decades": 1.2}, "250 °C": {"prefactor_THz": 4.6, "log10_of_the_rate_per_second": {"r²SCAN": 2.2, "HSE06": 2.7, "DD-PBE0": 2.7, "HISS": 3.1, "HSE06, relaxed": 2.7}, "range_in_decades": 0.8}, "400 °C": {"prefactor_THz": 4.9, "log10_of_the_rate_per_second": {"r²SCAN": 4.6, "HSE06": 4.9, "DD-PBE0": 4.9, "HISS": 5.2, "HSE06, relaxed": 4.9}, "range_in_decades": 0.7}}}], "barriers_of_the_other_hops_that_were_found,_in_r²SCAN_at_the_lower_cutoff_eV": [1.36, 1.43, 1.51, 1.75, 2.31, 2.38]}], "note_on_the_runs": "A run of rough relaxations has up to four, with the time of all and the steps of the longest.", "run_times": ["rough r²SCAN relaxations of a search, in our DFT code, 6 runs (163 atoms): 629 to 1,928 s each on 4 vCPUs (Intel Xeon).", "rough r²SCAN bands, with their saddles and descents, in our DFT code, 22 runs (163 atoms): 234 to 3,519 s each on 4 vCPUs (AMD EPYC, AMD EPYC 9755).", "r²SCAN saddle search and single point, in our DFT code, 2 runs (163 atoms): 239 to 295 s each on 8 vCPUs (AMD EPYC 9755).", "single points in HSE06, DD-PBE0, HISS, with the search for lower states, in our DFT code, 4 runs (163 atoms): 38 to 62 s each on one H100.", "HSE06 saddle search and single point, in our DFT code, 2 runs (163 atoms): 28 to 29 s each on one H100.", "r²SCAN relaxation and single point, in our DFT code, 2 runs (163 atoms): 206 to 214 s each on 8 vCPUs (AMD EPYC 9755).", "HSE06 relaxation and single point, in our DFT code, 2 runs (163 atoms): 22 to 38 s each on one H100.", "the whole cell's rough r²SCAN force constants, by finite differences, in our DFT code, 3 runs (163 atoms): 199 to 234 s each on one H100."]}